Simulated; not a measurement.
{"property": "binding of a point defect to a dislocation", "host": "Mo", "host_structure": "bcc", "dislocation": "1/2⟨111⟩ 71° mixed dislocation", "burgers_vector": "1/2⟨111⟩, 2.71 Å long", "line": "⟨111⟩", "glide_plane": "{110}", "defect": "Cr in place of Mo", "series": ["Substitutes for Mo, and its vacancy, at the 1/2⟨111⟩ 71° mixed dislocation in Mo, by defect", "Cr in place of Mo at the dislocations of Mo, by dislocation", "Substitutional Cr at the 1/2⟨111⟩ 71° mixed dislocation in bcc elements, by host"], "definition": "The defect's energy in the perfect crystal less that at its best place found at the core, each over the same cell without it, so that a positive value means attraction. The defect is defined by the atoms added and removed, and may take any shape.", "cell": "A periodic cell of 609 atoms, 8.1 Å long along the line, has two straight dislocations of opposite sign. Each lies 22 Å from the nearest other, and the cell was strained to cancel its mean normal stresses across the line, which leaves shear stresses of up to 0.6 GPa. One dislocation takes the defect.", "method": "Plane-wave PAW DFT in our DFT code, at 0 K, with no vibrations or spin–orbit coupling. Every run has a cutoff of 330 eV (the middle of its fade, and below the program's default for many elements) and Gaussian smearing of 0.25 eV. PBEsol relaxed the structures, at its own lattice. The values in r²SCAN and RPBE are single points on those, scaled to each one's own volume. Each supercell's energy follows our DFT code's search for lower electronic states, magnetic ones included. The reference is a perfect supercell of 216 atoms with the same length along the line. Forces are under 0.02 eV/Å, with the atoms over 11 Å across the line from the defect held, on a 1×1×2 k-mesh that is shifted by a quarter step. Half-shifted meshes of 1×2×6 and 3×3×8 in the two cells, run from the same moments with no new search, change PBEsol's binding by +0.01 eV, which is added to each method's value. They also decide between places within 0.08 eV.", "search": "At the core the learned potential PET-OMat made 33 relaxations, from unlike sites and from random leaps. DFT relaxed 5 structures: the lowest of those and some sites picked for their strain or bonding. The perfect crystal was searched likewise, with 1 in DFT.", "known_errors": "This kind of calculation narrowly missed its check against measurements. r²SCAN gave 9 of 13 bindings within a factor of 1.5 (median error 18%), while H in Al, N in Fe, O in Ta and Ag in Al were 36 to 70% too weak. Differences between like cases had 13 of 16 signs right, but a median error of 53%, where 50% was allowed. That covers only the hosts Al, Fe, Ni, Cu, Ag, Ta and W. In a test with embedded-atom potentials, this cell bound a vacancy 9% more strongly in W and 9% more strongly in Fe than a cell over twice as wide. In 5 DFT repeats, a line at least half as long again changed the binding by 0.015 eV (3%) on average. In 11 random cases, a search twice as wide and from another seed changed none by over 0.03 eV (3%). On nine bindings in Al, Cu, Mo and W, eight of them in smaller cells, r²SCAN in VASP differed by 0.012 eV (2%) on average, and by at most 0.035 eV (9%). On 27 in Al, Nb and Ta it differed by 0.029 eV (4%) on average, and most for Fe, whose moments differed too: by 0.12 eV (14%) in Ta, and by 0.23 eV in Nb, where our DFT code found no binding. In 58 tests of r²SCAN, PBEsol and RPBE on small cells, these settings gave forces within 0.5% of those at 600 eV with the default cores.", "binding_energy_eV": {"PBEsol": 0.73, "r²SCAN": 0.72, "RPBE": 0.65}, "agreement": "All find attraction. They span 0.08 eV, or 11% of their mean size.", "by_place": {"about": "PBEsol's binding at each unlike place that it relaxed, on the relaxations' mesh, plus the finer meshes' change of the best place's binding. So the other rows can be 0.1 eV off.", "columns": ["x from the core's middle (Å)", "y", "the clean site's volume (% over the crystal's)", "nearest atoms", "binding (eV)"], "rows": [[-1.1, -0.6, -3.4, "9 Mo at 2.36–2.93 Å", 0.73], [1.2, -0.6, -3.1, "9 Mo at 2.36–2.93 Å", 0.7], [0.0, -2.8, -4.9, "14 Mo at 2.54–3.09 Å", 0.35], [-18.5, 0.2, 0.0, "14 Mo at 2.67–3.11 Å", 0.01, "between the dislocations"], [-1.5, 2.0, 12.4, "9 Mo at 2.54–3.04 Å", -0.23]]}, "structures_in_PBEsol": {"about": "Of the main states. Atoms are given in Å from the guest, with z along the line, and at the core y normal to {110}. The crystal's nearest neighbours are 2.71 Å apart. A Löwdin charge depends on its basis, and suits only a comparison of the two places.", "clean_core": {"atoms_unlike_the_crystal's_by_common_neighbour_analysis_in_2.71_ang_of_line": {"other": 4}}, "at_the_core": {"ang_from_the_core's_middle": 1.3, "side": "the extra half-plane's (compressed)", "clean_site's_Voronoi_volume_percent_over_the_crystal's": -3.4, "nearest_atoms": "9 Mo at 2.36–2.93 Å", "ang_off_its_site": 0.12, "host_atoms_that_moved_over_0.3_bonds": 0, "Lowdin_charge_e": 0.28, "moment_added_to_the_cell_muB": 0.0, "atoms": ["Cr 0.00 0.00 0.00", "Mo 2.21 0.18 0.81", "Mo -2.24 0.30 -0.80", "Mo -1.25 -2.05 0.93", "Mo 1.17 -2.12 -0.93", "Mo 0.02 0.09 2.68", "Mo -0.31 2.42 1.14", "Mo 0.01 0.09 -2.69", "Mo -0.31 2.45 -1.50", "Mo 2.28 0.15 -1.84", "Mo -2.30 0.28 1.87", "Mo -1.26 -2.07 -1.77", "Mo 1.18 -2.13 1.77", "Mo 2.80 2.53 -0.33", "Mo -3.10 2.61 0.20"]}, "in_the_perfect_crystal": {"nearest_atoms": "14 Mo at 2.68–3.11 Å", "ang_off_its_site": 0.0, "host_atoms_that_moved_over_0.3_bonds": 0, "Lowdin_charge_e": 0.32, "moment_added_to_the_cell_muB": 0.0, "atoms": ["Cr 0.00 0.00 0.00", "Mo -1.26 -2.19 0.90", "Mo -2.53 0.00 -0.90", "Mo 1.26 2.19 -0.90", "Mo 2.53 0.00 0.90", "Mo 1.26 -2.19 -0.90", "Mo -1.26 2.19 0.90", "Mo 0.00 0.00 -2.69", "Mo 0.00 0.00 2.69", "Mo -1.27 -2.20 -1.80", "Mo -1.27 2.20 -1.80", "Mo 1.27 -2.20 1.80", "Mo 1.27 2.20 1.80", "Mo 2.54 0.00 -1.80", "Mo -2.54 0.00 1.80"]}}, "run_times": ["PBEsol relaxation of the host alone in the dipole's cell, with a search for lower electronic states, in our DFT code (609 atoms): 175 s on one H200.", "a search of a defect's sites and shapes, with the learned potential PET-OMat, 2 runs (216 to 609 atoms): 42 to 97 s each on 16 vCPUs (AMD EPYC, Intel Xeon).", "PBEsol relaxation of the defect in the dipole's cell, with a search for lower electronic states, in our DFT code, 5 runs (609 atoms): 154 to 221 s each on one H100.", "PBEsol single point of the host alone in the dipole's cell, on a finer mesh, in our DFT code (609 atoms): 38 s on one H200.", "PBEsol single point of the defect in the dipole's cell, on a finer mesh, in our DFT code, 2 runs (609 atoms): 37 s each on one H100.", "r²SCAN single point of the defect in the dipole's cell, with a search for lower electronic states, in our DFT code (609 atoms): 285 s on one H100.", "r²SCAN single point of the host alone in the dipole's cell, with a search for lower electronic states, in our DFT code (609 atoms): 256 s on one H100.", "RPBE single point of the defect in the dipole's cell, with a search for lower electronic states, in our DFT code (609 atoms): 129 s on one H100.", "RPBE single point of the host alone in the dipole's cell, with a search for lower electronic states, in our DFT code (609 atoms): 140 s on one H200.", "PBEsol relaxation of the host alone in the perfect supercell, with a search for lower electronic states, in our DFT code (216 atoms): 694 s on 16 vCPUs (AMD EPYC).", "PBEsol relaxation of the defect in the perfect supercell, with a search for lower electronic states, in our DFT code (216 atoms): 1,240 s on 16 vCPUs (AMD EPYC).", "PBEsol single point of the host alone in the perfect supercell, on a finer mesh, in our DFT code (216 atoms): 24 s on one H100.", "PBEsol single point of the defect in the perfect supercell, on a finer mesh, in our DFT code (216 atoms): 33 s on one H100.", "r²SCAN single point of the defect in the perfect supercell, with a search for lower electronic states, in our DFT code (216 atoms): 2,909 s on 16 vCPUs (AMD EPYC).", "r²SCAN single point of the host alone in the perfect supercell, with a search for lower electronic states, in our DFT code (216 atoms): 1,395 s on 16 vCPUs (AMD EPYC).", "RPBE single point of the defect in the perfect supercell, with a search for lower electronic states, in our DFT code (216 atoms): 1,173 s on 16 vCPUs (AMD EPYC).", "RPBE single point of the host alone in the perfect supercell, with a search for lower electronic states, in our DFT code (216 atoms): 748 s on 16 vCPUs (AMD EPYC)."]}